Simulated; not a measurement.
{"material": "Pnma LaYO₃(110) on P6₃/mmc InGaO₃(0001)", "family": "junctions of semiconductors and insulators", "design": {"substrate": "InGaO3", "film": "LaYO3", "fit": 1}, "method": "One abrupt interface between two stoichiometric slabs in vacuum, at 0 K, with the film strained to the substrate. Indices are on the axes of each space group's standard setting. Each crystal was relaxed beforehand in r²SCAN+rVV10 in VASP. The learned potential PET-MAD ranked its faces and endings, and with D3 chose the arrangement, and but for magnetic metals and some other magnets set the film's thinning and inner displacements and each slab's far face, which DFT holds as they are. r²SCAN+rVV10 in our DFT code (PAW, 480 eV, dipole correction) relaxed up to 6 Å on each side of the interface, and the same atoms of each slab alone, for up to three pairs of endings. The values are those of the pair with the highest work of separation less the cost of its two cuts, which is the potential's less what the bare slabs gain in DFT. Band edges are those of the unstrained bulk crystals in HSE06, plus any spin–orbit shift from r²SCAN in VASP, lined up by the atoms' potentials in each slab's middle, and followed to the interface along any field there.", "check_against_measurements": {"summary": "The valence offsets were compared with published measurements on 103 pairs, whatever face was measured, and the conduction offsets on 40, many of them derived from measured gaps. They were 0.91 and 0.93 eV off (root mean square). Half of the valence offsets were within 0.38 eV, but 19 missed by over 1 eV, and the worst by 3.9 eV. Sorted afterwards, those with a face that is said to be made neutral by a partly filled plane, or with a warning of a field, did no better than predicting no change, and those with a gap of over 6 eV were about 1.2 eV off. The work and the dipole are unchecked. About a fifth of the library was added after this comparison: most of its magnets, ordered alloys and semimetals, every crystal of over 24 atoms, and those with Pr, Nd or a noble gas.", "properties": {"valence offset": {"bar": "missed, with a mean error in a change of 0.92 eV, against a bar of 0.35 and 1.76 for predicting no change", "least_change_taken_as_resolved": "0.95 eV"}, "conduction offset": {"bar": "missed, with a mean error in a change of 0.70 eV, against a bar of 0.35 and 1.42 for predicting no change", "least_change_taken_as_resolved": "0.95 eV"}}}, "warnings": ["Nothing tests how far the two crystals would react in time, or whether this interface could be grown. Other faces, endings or oxygen contents can give very different values."], "caution": "Some of these results are doubtful; see the notes after them.", "substrate": {"formula": "InGaO3", "space_group": "P6_3/mmc", "lattice_lengths_A": [3.322, 3.322, 12.027], "face": "(0001)", "cells_in_the_ending": 2, "outer_planes_before_relaxing": "GaO, O₂ at 2.0 Å", "on_the_relaxed_bare_face": "each element's outermost atom lies at a depth of 0.0 Å for O, 0.7 Å for Ga and 3.5 Å for In", "hse06_gap_eV": 3.3, "r2scan_rvv10_gap_without_spin_orbit_coupling_eV": 2.19, "spin_orbit_coupling_included": true, "bare_ionisation_energy_eV": 8.01, "bare_electron_affinity_eV": 4.71}, "film": {"formula": "LaYO3", "space_group": "Pnma", "lattice_lengths_A": [6.075, 8.487, 5.868], "face": "(110)", "cells_in_the_ending": 1, "outer_planes_before_relaxing": "La, O₂ at 0.4 Å, O at 0.9 Å, Y₂ at 1.5 Å (the cut goes through a plane of LaO₃, and leaves it partly filled, with O₂)", "on_the_relaxed_bare_face": "each element's outermost atom lies at a depth of 0.0 Å for La, 0.2 Å for O and 1.3 Å for Y", "note": "The lattice lengths are the unstrained crystal's, and the bare levels the strained film's.", "hse06_gap_eV": 6.36, "r2scan_rvv10_gap_without_spin_orbit_coupling_eV": 4.99, "spin_orbit_coupling_included": true, "bare_ionisation_energy_eV": 5.22, "bare_electron_affinity_eV": -1.14}, "fit": "1 cell of LaYO₃(110) on 6 of InGaO₃(0001), with [001] along [01-10], in 57.3 Å² and 170 atoms; the film is strained by −1.9% and −4.5% in the plane and +2.8% along its normal", "values": {"valence_offset_eV": 0.64, "conduction_offset_eV": 3.69, "work_of_separation_J_per_m2": 3.02, "shortest_distance_across_A": 1.82, "interface_dipole_eV": -2.16, "alignment": "staggered (type II), with the lower conduction edge in InGaO₃ and the higher valence edge in LaYO₃"}, "standard_errors": {}, "definitions": {"valence_offset_eV": "The film's valence edge less the substrate's.", "conduction_offset_eV": "The film's conduction edge less the substrate's.", "work_of_separation_J_per_m2": "The energy to part the interface into two relaxed slabs, with the film still strained.", "shortest_distance_across_A": "The shortest distance between an atom of the substrate and one of the film.", "interface_dipole_eV": "How far joining raises the film's levels against the substrate's, from where a common vacuum level puts them."}, "search": ["the learned potential PET-MAD, with D3's dispersion, relaxed 32 placings, and has a work of separation of 3.08 J/m² for this one", "InGaO₃(0001) is made neutral by a partly filled outer plane, and ends, before relaxing and in 2 cells of its face, in GaO, O₂ at 2.0 Å", "LaYO₃ ends, before relaxing and in one cell of its face, in La, O₂ at 0.4 Å, O at 0.9 Å, Y₂ at 1.5 Å (the cut goes through a plane of LaO₃, and leaves it partly filled, with O₂)"], "other_endings": [], "bonding": "shortest distance across 1.82 Å (O–Ga, the film's atom first); contacts within 1.17 times their covalent radii and 0.7 Å of both atoms' shortest: O–Ga 7.0 per nm² at 1.82–1.87 Å, Y–O 5.2 per nm² at 2.26–2.36 Å, La–O 5.2 per nm² at 2.32–2.78 Å", "structure": {"cell_A": [[-4.982, -2.877, 0.0], [4.982, -8.63, 0.0], [0.0, 0.0, 53.76]], "symbols": "Ga O O O In In O O Ga O Ga O O O In In O O Ga O Ga O O O In In O O O Ga Ga O O O In In O O Ga O Ga O O O In In O O Ga O Ga O O O In In O O O Ga Ga O O O In In O O Ga O Ga O O O In In O O Ga O Ga O O O In In O O O Ga La O O O Y Y O O La O O La O O Y Y O O La O O La O O Y Y O O La O O La O O Y Y O O La O O La O O Y Y O O La O O La O O Y Y O O La O O La O O Y Y O O La O O La O O Y Y O O O La", "substrate_atoms": 90, "positions_from_the_learned_potential_A": [[0.37, -7.46, 7.88], [-0.4, -5.99, 7.18], [1.62, -4.82, 9.74], [0.04, -7.65, 9.66], [3.28, -5.78, 10.7], [0.03, -5.73, 10.85], [-0.01, -3.84, 11.86], [-1.65, -6.7, 11.78], [-0.0, -3.84, 13.78], [-1.66, -8.63, 13.78], [-1.66, -6.71, 13.78], [-0.0, -5.75, 13.78], [-0.0, -3.84, 15.73], [-1.66, -6.71, 15.73], [-1.66, -8.63, 16.79], [-0.0, -5.75, 16.79], [1.66, -4.79, 17.84], [-0.0, -7.67, 17.84], [1.66, -4.79, 19.79], [-1.66, -8.63, 19.79], [-0.0, -7.67, 19.79], [-0.0, -5.75, 19.79], [1.66, -4.72, 21.75], [-0.04, -7.7, 21.75], [3.27, -5.77, 22.72], [0.04, -5.79, 22.75], [0.03, -3.85, 23.87], [-1.67, -6.73, 23.92], [-1.56, -8.53, 26.34], [-1.66, -6.74, 25.78], [-1.29, -4.58, 7.88], [-2.06, -3.11, 7.18], [-0.04, -1.94, 9.74], [-1.62, -4.77, 9.66], [1.62, -2.9, 10.7], [-1.63, -2.86, 10.85], [3.31, -9.59, 11.86], [-3.31, -3.83, 11.78], [-1.66, -0.96, 13.78], [1.66, -2.88, 13.78], [-3.32, -3.84, 13.78], [-1.66, -2.88, 13.78], [-1.66, -0.96, 15.73], [-3.32, -3.84, 15.73], [1.66, -2.88, 16.79], [-1.66, -2.88, 16.79], [-0.0, -1.92, 17.84], [-1.66, -4.79, 17.84], [-0.0, -1.92, 19.79], [1.66, -2.88, 19.79], [-1.66, -4.79, 19.79], [-1.66, -2.88, 19.79], [-0.04, -1.95, 21.77], [-1.61, -4.81, 21.77], [-3.31, -5.69, 22.77], [-1.71, -2.87, 22.81], [3.31, -9.59, 23.93], [-3.32, -3.84, 23.87], [-0.22, -5.71, 26.29], [0.13, -3.99, 25.67], [-2.95, -1.71, 7.88], [1.26, -8.86, 7.18], [3.28, -7.69, 9.74], [1.7, -10.52, 9.66], [4.94, -8.65, 10.7], [1.69, -8.61, 10.85], [1.65, -6.72, 11.86], [0.01, -9.58, 11.78], [1.66, -6.71, 13.78], [0.0, 0.0, 13.78], [-0.0, -9.59, 13.78], [1.66, -8.63, 13.78], [1.66, -6.71, 15.73], [-0.0, -9.59, 15.73], [0.0, 0.0, 16.79], [1.66, -8.63, 16.79], [3.32, -7.67, 17.84], [1.66, -10.55, 17.84], [3.32, -7.67, 19.79], [0.0, 0.0, 19.79], [1.66, -10.55, 19.79], [1.66, -8.63, 19.79], [3.39, -7.7, 21.75], [1.64, -10.52, 21.77], [0.02, -0.05, 22.81], [1.7, -8.6, 22.75], [1.67, -6.71, 23.78], [-0.02, -9.56, 23.83], [-1.13, -3.08, 26.61], [-0.06, -9.37, 25.62], [-3.6, -3.34, 46.58], [-3.41, -5.57, 46.23], [-1.58, -2.54, 46.22], [0.94, -9.73, 45.87], [2.94, -9.22, 45.2], [-1.86, -6.51, 45.12], [0.2, -0.7, 44.58], [2.89, -7.26, 44.32], [-0.16, -3.17, 44.35], [-0.31, -7.24, 43.78], [1.73, -4.48, 43.81], [-0.01, -9.53, 43.71], [-1.82, -4.8, 43.8], [-2.41, -1.71, 43.39], [-3.4, -3.61, 42.7], [1.5, -6.46, 42.79], [0.47, -2.51, 42.08], [0.01, -11.0, 41.74], [-1.92, -6.4, 41.71], [1.37, -8.3, 41.49], [3.14, -5.8, 41.38], [3.26, -9.56, 41.18], [0.19, -5.61, 41.14], [-2.2, -3.6, 40.85], [-0.08, -3.63, 40.2], [-0.08, -9.38, 40.2], [2.04, -3.65, 39.55], [-0.36, -1.64, 39.23], [1.56, -6.3, 39.19], [1.62, -10.12, 38.98], [3.46, -7.56, 38.88], [-3.21, -3.77, 38.67], [-0.15, -7.77, 38.63], [-0.69, -4.68, 38.31], [-1.73, -6.53, 37.66], [3.26, -9.41, 37.66], [2.23, -5.5, 37.01], [-3.3, -5.29, 36.69], [-0.24, -9.28, 36.65], [-1.93, -2.62, 36.43], [-0.09, -0.06, 36.34], [-0.04, -3.89, 36.13], [1.9, -8.54, 36.09], [-0.51, -6.52, 35.77], [1.61, -6.55, 35.12], [-3.37, -3.67, 35.12], [3.73, -6.58, 34.47], [1.32, -4.57, 34.15], [3.25, -9.22, 34.11], [-1.67, -4.42, 33.9], [0.16, -1.85, 33.8], [-1.52, -6.7, 33.59], [-3.45, -2.06, 33.55], [0.99, -7.6, 33.23], [-0.04, -9.45, 32.58], [-0.04, -3.7, 32.58], [4.01, -8.45, 31.87], [-1.63, -8.24, 31.62], [-3.49, -3.6, 31.42], [-0.34, -5.59, 31.47], [1.57, -2.96, 31.29], [1.58, -6.76, 31.0], [-1.37, -2.78, 31.03], [1.2, -9.45, 30.76], [3.28, -9.45, 30.04], [-1.72, -6.63, 30.02], [0.26, -1.1, 29.02], [2.99, -7.63, 28.78], [-0.1, -3.54, 29.09], [0.11, -7.31, 29.02], [1.68, -4.99, 29.1], [0.16, -9.59, 28.65], [-1.97, -4.77, 28.91], [-2.66, -1.91, 28.33], [-3.14, -3.87, 27.37], [1.54, -6.47, 27.49], [1.68, -3.25, 26.42], [0.2, -11.02, 26.45], [1.24, -8.45, 26.49], [3.29, -9.48, 26.36]], "relaxed_positions_A": [[0.37, -7.46, 7.88], [-0.4, -5.99, 7.18], [1.62, -4.82, 9.74], [0.04, -7.65, 9.66], [3.28, -5.78, 10.7], [0.03, -5.73, 10.85], [-0.01, -3.84, 11.86], [-1.65, -6.7, 11.78], [0.0, -3.84, 13.78], [-1.66, -8.63, 13.78], [-1.66, -6.71, 13.78], [0.0, -5.75, 13.78], [0.0, -3.84, 15.73], [-1.66, -6.71, 15.73], [-1.66, -8.63, 16.79], [0.0, -5.75, 16.79], [1.66, -4.79, 17.84], [0.0, -7.67, 17.84], [1.66, -4.79, 19.79], [-1.66, -8.63, 19.79], [0.0, -7.67, 19.79], [0.0, -5.75, 19.79], [1.66, -4.73, 21.73], [-0.04, -7.7, 21.73], [3.27, -5.77, 22.72], [0.03, -5.79, 22.76], [0.03, -3.86, 23.85], [-1.67, -6.73, 23.91], [-1.56, -8.54, 26.32], [-1.67, -6.76, 25.77], [-1.29, -4.58, 7.88], [-2.06, -3.11, 7.18], [-0.04, -1.94, 9.74], [-1.62, -4.77, 9.66], [1.62, -2.9, 10.7], [-1.63, -2.86, 10.85], [3.31, -9.59, 11.86], [-3.31, -3.83, 11.78], [-1.66, -0.96, 13.78], [1.66, -2.88, 13.78], [-3.32, -3.84, 13.78], [-1.66, -2.88, 13.78], [-1.66, -0.96, 15.73], [-3.32, -3.84, 15.73], [1.66, -2.88, 16.79], [-1.66, -2.88, 16.79], [0.0, -1.92, 17.84], [-1.66, -4.79, 17.84], [0.0, -1.92, 19.79], [1.66, -2.88, 19.79], [-1.66, -4.79, 19.79], [-1.66, -2.88, 19.79], [-0.04, -1.95, 21.76], [-1.62, -4.8, 21.76], [-3.31, -5.7, 22.77], [-1.71, -2.86, 22.84], [3.31, -9.58, 23.95], [-3.31, -3.85, 23.87], [-0.22, -5.72, 26.26], [0.1, -4.0, 25.66], [-2.95, -1.71, 7.88], [1.26, -8.86, 7.18], [3.28, -7.69, 9.74], [1.7, -10.52, 9.66], [4.94, -8.65, 10.7], [1.69, -8.61, 10.85], [1.65, -6.72, 11.86], [0.01, -9.58, 11.78], [1.66, -6.71, 13.78], [0.0, 0.0, 13.78], [0.0, -9.59, 13.78], [1.66, -8.63, 13.78], [1.66, -6.71, 15.73], [0.0, -9.59, 15.73], [0.0, 0.0, 16.79], [1.66, -8.63, 16.79], [3.32, -7.67, 17.84], [1.66, -10.55, 17.84], [3.32, -7.67, 19.79], [0.0, 0.0, 19.79], [1.66, -10.55, 19.79], [1.66, -8.63, 19.79], [3.38, -7.7, 21.73], [1.64, -10.52, 21.76], [0.02, -0.05, 22.84], [1.7, -8.6, 22.77], [1.67, -6.7, 23.76], [-0.02, -9.55, 23.82], [-1.16, -3.1, 26.57], [-0.05, -9.38, 25.62], [-3.61, -3.34, 46.6], [-3.42, -5.56, 46.25], [-1.59, -2.54, 46.24], [0.94, -9.72, 45.89], [2.94, -9.22, 45.22], [-1.86, -6.5, 45.14], [0.2, -0.69, 44.6], [2.88, -7.25, 44.34], [-0.16, -3.16, 44.37], [-0.31, -7.24, 43.8], [1.73, -4.47, 43.84], [-0.02, -9.52, 43.73], [-1.83, -4.79, 43.82], [-2.41, -1.7, 43.41], [-3.4, -3.6, 42.72], [1.5, -6.45, 42.81], [0.47, -2.5, 42.11], [0.0, -10.99, 41.76], [-1.92, -6.39, 41.73], [1.37, -8.29, 41.51], [3.14, -5.79, 41.4], [3.25, -9.55, 41.21], [0.18, -5.61, 41.17], [-2.2, -3.59, 40.87], [-0.08, -3.62, 40.22], [-0.08, -9.37, 40.22], [2.04, -3.64, 39.57], [-0.37, -1.63, 39.26], [1.56, -6.29, 39.21], [1.62, -10.12, 39.0], [3.46, -7.55, 38.91], [-3.22, -3.76, 38.7], [-0.15, -7.76, 38.65], [-0.7, -4.67, 38.33], [-1.73, -6.52, 37.68], [3.25, -9.4, 37.68], [2.22, -5.49, 37.03], [-3.31, -5.28, 36.72], [-0.24, -9.28, 36.67], [-1.93, -2.61, 36.46], [-0.1, -0.05, 36.36], [-0.04, -3.88, 36.16], [1.89, -8.53, 36.11], [-0.52, -6.51, 35.79], [1.6, -6.54, 35.14], [-3.38, -3.67, 35.14], [3.73, -6.57, 34.49], [1.32, -4.56, 34.18], [3.25, -9.21, 34.13], [-1.68, -4.41, 33.92], [0.16, -1.85, 33.83], [-1.53, -6.69, 33.62], [-3.45, -2.05, 33.57], [0.99, -7.59, 33.25], [-0.04, -9.44, 32.6], [-0.04, -3.69, 32.6], [4.04, -8.45, 31.85], [-1.63, -8.25, 31.61], [-3.49, -3.59, 31.54], [-0.34, -5.56, 31.46], [1.57, -2.96, 31.31], [1.57, -6.76, 31.01], [-1.38, -2.78, 31.06], [1.21, -9.43, 30.77], [3.27, -9.47, 30.05], [-1.74, -6.63, 30.03], [0.17, -1.16, 28.89], [2.98, -7.67, 28.74], [-0.13, -3.57, 29.11], [0.1, -7.31, 29.01], [1.69, -4.99, 29.09], [0.15, -9.59, 28.67], [-2.0, -4.8, 28.88], [-2.7, -1.95, 28.36], [-3.16, -3.89, 27.35], [1.53, -6.47, 27.49], [1.67, -3.27, 26.39], [0.22, -11.02, 26.42], [1.25, -8.44, 26.48], [3.31, -9.48, 26.46]], "largest_force_eV_per_A": 0.034}, "notes_on_the_results": {"warnings": ["InGaO₃'s bare levels, and so the dipole, are those of its partly filled plane, and may be far from a real surface's. So may the line-up, where the crystals hardly bond.", "In the slab of LaYO₃, the elements' potentials have shifted from the bulk's by amounts that differ by 0.29 eV, and their mean places its edges.", "LaYO₃'s bare levels, and so the dipole, are those of its partly filled plane, and may be far from a real surface's. So may the line-up, where the crystals hardly bond.", "The joined cell has rearranged, moving an atom of O in InGaO₃ by 3.9 Å and an atom of O in LaYO₃ by 1.3 Å, and another search could end elsewhere.", "The crystals have begun to react or mix, and the values include that. These atoms have lost at least half of their shortest bonds to their own crystal, and are bonded to the other: 1 O of InGaO₃ (from Ga to Y) and 1 O of LaYO₃ (from La to Ga)."]}, "run_times": ["structure search with the learned potential PET-MAD and D3 (170 atoms): 588 s on 16 vCPUs (AMD EPYC).", "r²SCAN+rVV10 potentials and edges of a bulk crystal in our DFT code, 2 runs (10 to 20 atoms): 6 to 8 s each on 16 vCPUs (AMD EPYC).", "HSE06 band edges of a bulk crystal in our DFT code (10 atoms): 8 s on 16 vCPUs (AMD EPYC).", "HSE06 band edges of a bulk crystal in our DFT code (20 atoms): 29 s on 60 vCPUs (AMD EPYC).", "r²SCAN+rVV10 relaxation of a slab in our DFT code, 3 runs (80 to 170 atoms): 164 to 634 s each on 16 vCPUs (AMD EPYC, Intel Xeon).", "r²SCAN+rVV10 single point of a slab in our DFT code, 3 runs (80 to 170 atoms): 31 to 135 s each on 16 vCPUs (AMD EPYC)."]}